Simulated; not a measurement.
{"formula": "LiGd(CN2)2", "space_group": "P2_1/m", "property": "band gap", "method": {"name": "HSE06, without phonons or spin–orbit coupling", "program": "dft", "known_error": "In our tests on crystals other than halides to which it gave 4 to 6 eV, HSE06 missed 14 measured band gaps by 0.4 eV on average, nearly always too narrow, and 28 edges of absorption by as much, either way."}, "notes": ["Whether the gap is direct is judged in the zone of the magnetic cell, which is twice as large as the crystal's primitive cell and folds its bands.", "HSE06 with spin–orbit coupling isn't set up here for magnets.", "The remaining notes are on the crystal's structure and ground state.", "r²SCAN can choose the wrong magnetic order, or give one to a crystal that really has none."], "caution": "The crystal's structure or ground state is in some doubt; see the notes after the results.", "structure": {"cell": {"a": 5.372, "b": 3.564, "c": 9.925, "beta": 100.76}, "sites": [["Li", "2e", 0.0825, 0.25, 0.3523], ["Gd", "2e", 0.5297, 0.25, 0.8096], ["C", "2e", 0.7105, 0.25, 0.469], ["C", "2e", 0.9204, 0.25, 0.1086], ["N", "2e", 0.1476, 0.25, 0.1554], ["N", "2e", 0.6898, 0.25, 0.3423], ["N", "2e", 0.6905, 0.25, 0.0666], ["N", "2e", 0.7451, 0.25, 0.5934]], "relaxed_in": "r²SCAN", "starting_structure": "a guess, made by putting other elements into another crystal's structure, and relaxing or resizing it with learned potentials"}, "values": {"band_gap_eV": 4.31, "gap_type": "indirect", "least_direct_gap_eV": 4.38, "band_gap_with_spin_orbit_eV": null}, "ground_state": {"method": "r²SCAN", "program": "dft", "energy_above_hull_meV_per_atom": 11, "band_gap_eV": 3.3, "magnetic_order": "antiferromagnetic", "kind_of_order_is_decided_in_this_method": false}, "notes_on_the_results": {"notes": ["The remaining notes are on the crystal's structure and ground state.", "The magnetic order is undecided, since the lowest states are too close to rank with confidence.", "The gap depends on the order: in r²SCAN and on the same k-points, another state, with a net moment of 7.0 μB per formula unit, has a gap that is 0.05 eV narrower."]}, "run_times": {"this_property": ["HSE06 single point with band energies (32 atoms, 18 k-points, bands at 8 k-points, spin-polarised): 80 s on 16 vCPUs (Intel Xeon)."]}}